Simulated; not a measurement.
{"formula": "BaLaZn4", "space_group": "P6/mmm", "property": "plasma frequency and Fermi velocity", "method": {"name": "r²SCAN", "program": "The DFT code and BoltzTraP2 26.3.1", "known_error": "In our tests on 28 metals, its plasma frequencies missed the measured ones by 13% in the median and were mostly too high, most of all in the magnets Fe and FeSn, at 1.7 and 2.6 times the measured."}, "notes": ["BoltzTraP2 interpolated the bands from 308 irreducible k-points. The sums over the Fermi surface are at 300 K, without spin–orbit coupling. The plasma frequency is Drude's, unscreened. All electrons are taken to have one mean free path λ, which isn't calculated. Correlations that make electrons heavier are left out."], "values": {"plasma_frequency_eV": 3.73, "rms_fermi_velocity_1e5_m_per_s": 3.54, "resistivity_times_mean_free_path_1e-16_ohm_m2": 16.4, "lowest_plasma_frequency_eV": 1.77, "highest_plasma_frequency_eV": 4.4, "resistivity_times_mean_free_path_along_best_axis_1e-16_ohm_m2": 12.6, "resistivity_times_mean_free_path_along_worst_axis_1e-16_ohm_m2": 41.1}, "structure": {"cell": {"a": 4.711, "c": 7.936}, "sites": [["Ba", "1a", 0, 0, 0], ["La", "1b", 0, 0, 0.5], ["Zn", "4h", "1/3", "2/3", 0.3043]], "relaxed_in": "r²SCAN", "starting_structure": "a guess, made by putting other elements into another crystal's structure, and relaxing or resizing it with learned potentials"}, "ground_state": {"method": "r²SCAN", "program": "dft", "energy_above_hull_meV_per_atom": 3, "magnetic_order": "none"}, "notes_on_the_results": {"notes": ["The plasma frequency is 4.40 eV in the ab plane and 1.77 along c, with a root mean square of 3.73. On their own k-mesh, these sums have 1.08 states per eV and atom at the Fermi level.", "The resistivity times λ is 12.6 × 10⁻¹⁶ Ω m² in the ab plane and 41.1 along c, with a harmonic mean of 16.4."]}, "run_times": {"this_property": ["r²SCAN single point with band energies, 2 runs (6 atoms, 405 k-points): 12 s (bands at 56 k-points) and 17 s (bands at 120 k-points) on 4 vCPUs (AMD EPYC).", "r²SCAN single point with band energies, 3 runs (6 atoms, 405 k-points): from 8 s (bands at 308 k-points) to 13 s (bands at 320 k-points) on 16 vCPUs (AMD EPYC), summing to 33 s.", "BoltzTraP2, band interpolation and Boltzmann transport, 3 runs (6 atoms): from 6 s (5 bands, 120 irreducible k-points) to 8 s (5 bands, 308 irreducible k-points) on 4 vCPUs (AMD EPYC), summing to 21 s.", "Together these used 12 vCPU-minutes."]}}